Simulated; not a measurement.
{"film": "amorphous Ga₂O₃", "defect": "an added O₂ molecule", "series": "O₂ molecules in amorphous Ga₂O₃, from site to site", "method": "Plane-wave PAW DFT in our DFT code, at the one k-point (¼, ¼, ¼) and at the film's own fixed lattice. r²SCAN found the structures, with the middle of a smooth cutoff at 330 eV in the searches and then at 540 eV. HSE06, DD-PBE0 and HISS are single points at those structures, at 510 eV. DD-PBE0 has 1/ε∞ = 0.307 of exact exchange, by the film's calculated ε∞, and HISS is a double range-separated hybrid. An even number of electrons was relaxed without spin, and then tested for a lower magnetic state in r²SCAN, but not in the hybrids. \"HSE06, relaxed\" is no single point, but has each structure converged again in HSE06. At each charge DFT relaxed starting structures about the site. Where a first round of those gave a form of the wanted sort, with an even number of electrons, a learned potential proposed more. The lowest form of that sort was taken, which needn't be the lowest in the cell. Where hops were searched, it then settled, step by step, into any lower minimum that it reaches with its charge kept, either over less than 0.2 eV or, if that minimum is no hop away, by a way no higher than its lowest hop. The film wasn't annealed about it. The two added O stay bonded: as a molecule at 0, a superoxide at −1 and a peroxide at −2. Unlike other even forms, the molecule was relaxed with spin, as a triplet, and has to keep at least 1.4 of its spin of 2 on its own atoms. Two separate added O may lie lower, and so may the charge −4, as two oxide ions. The first starts lay within about 3.5 Å of the chosen O, and were followed wherever they relaxed to. No dispersion correction was added, which would lower a molecule's energy in the film. Its turning and rattling are treated as harmonic vibrations, which is crude in a wide void. A hop moves the defect by over 1.5 Å, or changes which anions are bonded to each other. It keeps its charge all the way, and in r²SCAN has a barrier back of at least 0.15 eV. Ways on which the charge leaves for a band weren't aimed at, and don't count. A hop may only cross the void that it's in, and leaving that can take several times as much, so the lowest doesn't show how mobile it is. It starts beside its cell's widest void, so the barriers to leaving that are probably higher than those between narrower places. Only the triplet's moves to other voids were aimed at, and at most sites only to those in which the molecule has at least 1.6 of its spin. That shuts out narrow voids, and any where it shares its spin with the film's O. A way counts if it keeps 1.4 at every minimum, though it may have less at a saddle. Splitting, or bonding to the film's O as a singlet, may be easier. A hop's barrier is r²SCAN's highest saddle over the start, with no zero-point energy or correction for images. Where it has several, those within 0.1 eV of that one were tested too, and some lower ones, as where its prefactor is large. Its rate adds the waiting time over any of them that lengthens the wait by a quarter or more in some method. An untested one may still be the slowest. A rate is along that one way, and counts no time in any minimum but the start. A hop's end may fall further. A single hop may be undone, so these aren't the activation energies of diffusion. Climbing-image nudged elastic bands (NEBs) ran towards the likeliest neighbouring minima. A saddle was sought at each hump, and any that converged was relaxed down both sides, until saddles, or NEBs with no hump, joined the two ends, or a few rounds had run. The lowest hops found are given, with each sort of end in turn. Rates are from harmonic transition-state theory with quantum modes and no thermal expansion, times Skodje and Truhlar's tunnelling factor for a parabolic barrier. A prefactor is one saddle's rate divided by exp(−barrier/kT), so it includes the zero-point energy, which the barrier leaves out. Every method's rate has r²SCAN's prefactor, in which any other mode within 15 cm⁻¹ of zero counts as 15. The modes are the whole cell's, at the lower cutoff. Structures and charges are r²SCAN's. A way that was still unjoined after a few rounds of NEBs was dropped, unless those put it under every joined hop, in which case more were run. In, Ga and Zn count as bonded to O, F or N within 2.65, 2.35 and 2.5 Å, and to Cl within 0.35 more. Two anions are bonded within 2.1 Å, or 2.3 with Cl. A metal's count of O leaves out an added O₂. Its bond to O is broken or made if it passes that length by 0.15 Å on both sides.", "film's_making": "The film is modelled by 8 cubic, periodic and stoichiometric cells of 180 atoms, with no surface and no hydrogen of their own. A learned potential cooled each from a melt, at 10 K/ps from 1,900 to 700 K, at no pressure. r²SCAN relaxed the cells to zero pressure, though a cube keeps a shear stress of about 1 GPa, and aged them: it put a vacancy (neutral, and +2) or a proton at each O, or a hydride beside each metal atom, relaxed, undid that and relaxed again, and kept any form that was over 0.04 eV lower with no O–O or metal–metal bond. A wider search can still find lower ones. A sputtered or ALD film isn't made so, and its structure may differ.", "known_errors": "At 14 sites of seven such defects in two compositions, r²SCAN's search was repeated with about twice the starts and paths. Two, of F and Cl in an O's place, found lower starts and hadn't ended. Of the others' 14 lowest barriers, eight stayed within 0.05 eV, and six fell, by 3 to 23%, so a lower hop is often missed. Converged again in cells four times as large, in r²SCAN at the lower cutoff, 13 barriers moved by 0.06 eV (root mean square; 4% of their mean), and one of them by about 20%. Another, which moves 26 atoms, didn't converge there. At the same structures, 94 r²SCAN barriers, none of them O₂'s, differed in VASP by 0.05 eV (root mean square; 4% of their mean), and the oxide ion's by 9%. Against the RPA at the same structures, 131 barriers of F, Cl, N₂ and the oxide ion differed by 8% in r²SCAN, 4% in HSE06, 5% in DD-PBE0 and 14% in HISS (root mean squares, over their mean of 1.3 eV). These defects' prefactors weren't tested, and nor was the harmonic approximation.", "lab_check": "We know of no measured barrier or rate that is surely this defect's, so these values are unchecked.", "cell": {"atoms": "Ga72 O108", "side_Å": 12.82, "film's_density_g/cm³": 5.26}, "site": "cell 4, site 153, an O that was chosen beside its cell's widest void", "charges": [{"charge": "0", "start": {"it_is": "a triplet O₂ molecule", "bonds": ["O–O at 1.203 Å"], "its_anions": [{"atom": "O", "its_metals_(and_how_many_O_each_has)": "none", "Bader_charge_e": -0.11, "spin": 0.86}, {"atom": "O", "its_metals_(and_how_many_O_each_has)": "none", "Bader_charge_e": 0.03, "spin": 1.0}]}, "other_charges'_lowest_forms,_with_electrons_at_the_conduction_edge": {"−1": {"away_Å": 0.3, "over_this_start,_with_that_move_but_no_barrier_eV": {"r²SCAN": -0.08, "HSE06": -0.35, "DD-PBE0": -0.86, "HISS": -0.77, "HSE06, relaxed": -0.37}}, "−2": {"away_Å": 6.9, "over_this_start,_with_that_move_but_no_barrier_eV": {"r²SCAN": -1.8, "HSE06": -2.21, "DD-PBE0": -3.25, "HISS": -2.99, "HSE06, relaxed": -2.26}}}, "search": "12 relaxations at neighbouring places, 6 NEBs and 2 saddles, some of which may be the same", "hops": [{"hop": "O₂ moves to another place", "its_move_Å": 5.05, "saddles_on_the_way": 1, "film's_change": {"furthest_move": "O by 5.47 Å", "move_over_0.5_Å": "2 O"}, "saddle": {"its_unstable_mode_moves_most": "O", "bonds": ["O–O at 1.216 Å"], "its_anions": [{"atom": "O", "its_metals_(and_how_many_O_each_has)": "none", "Bader_charge_e": -0.05, "spin": 0.93}, {"atom": "O", "its_metals_(and_how_many_O_each_has)": "none", "Bader_charge_e": -0.08, "spin": 0.88}], "atoms_within_3.5_Å_of_the_moving_O_xyz": "O 0.00 0.00 0.00; O 0.51 1.06 -0.32; O 2.35 -0.58 0.18; O -1.92 1.67 0.24; O -0.47 0.25 -2.51; Ga 1.74 -0.21 1.88; Ga -1.64 1.45 -1.61; O 0.59 1.05 2.60; O -1.98 0.17 2.14; O 0.59 -1.55 2.48; Ga -1.03 2.04 1.94; Ga -2.96 -0.08 0.55; Ga 1.16 -0.53 -2.83; O 1.29 -2.19 -2.00; Ga 2.46 -2.22 -0.58; O -3.11 0.18 -1.32; Ga -1.09 -1.01 3.14", "imaginary_wavenumber_cm⁻¹": 89}, "end": {"it_is": "a triplet O₂ molecule", "bonds": ["O–O at 1.209 Å"], "its_anions": [{"atom": "O", "its_metals_(and_how_many_O_each_has)": "none", "Bader_charge_e": -0.06, "spin": 0.92}, {"atom": "O", "its_metals_(and_how_many_O_each_has)": "none", "Bader_charge_e": -0.09, "spin": 0.87}]}, "end_over_the_start_eV": {"r²SCAN": 0.3, "HSE06": 0.35, "DD-PBE0": 0.35, "HISS": 0.36, "HSE06, relaxed": 0.35}, "barrier_eV": {"r²SCAN": 2.14, "HSE06": 2.18, "DD-PBE0": 2.16, "HISS": 2.17, "HSE06, relaxed": 2.18}, "barrier's_range_across_methods": {"eV": 0.04, "percent_of_their_mean": 2}, "zero-point_change_eV": 0.03, "rates": {"100 °C": {"prefactor_THz": 1.7, "log10_of_the_rate_per_second": {"r²SCAN": -16.6, "HSE06": -17.2, "DD-PBE0": -16.9, "HISS": -17.1, "HSE06, relaxed": -17.1}, "range_in_decades": 0.6}, "250 °C": {"prefactor_THz": 2.2, "log10_of_the_rate_per_second": {"r²SCAN": -8.2, "HSE06": -8.6, "DD-PBE0": -8.4, "HISS": -8.6, "HSE06, relaxed": -8.6}, "range_in_decades": 0.4}, "400 °C": {"prefactor_THz": 2.4, "log10_of_the_rate_per_second": {"r²SCAN": -3.6, "HSE06": -3.9, "DD-PBE0": -3.8, "HISS": -3.9, "HSE06, relaxed": -3.9}, "range_in_decades": 0.3}}}], "barriers_of_the_other_hops_that_were_found,_in_r²SCAN_at_the_lower_cutoff_eV": [3.02], "notes": ["In r²SCAN, HSE06, DD-PBE0, HISS and relaxed HSE06, another charge's lowest form lies under the top of every hop that was found, so it may sooner change its charge in a film that has free electrons. Doing so in place may take more."]}], "note_on_the_runs": "A run of rough relaxations has up to four, with the time of all and the steps of the longest.", "run_times": ["rough r²SCAN relaxations of a search, in our DFT code, 3 runs (182 atoms): 540 to 1,708 s each on 8 vCPUs (AMD EPYC, AMD EPYC 9755).", "rough r²SCAN bands, with their saddles and descents, in our DFT code, 6 runs (182 atoms): 1,589 to 6,684 s each on 8 vCPUs (AMD EPYC, AMD EPYC 9755, Intel Xeon).", "r²SCAN saddle search and single point, in our DFT code (182 atoms): 1,631 s on 16 vCPUs (Intel Xeon).", "single points in HSE06, DD-PBE0, HISS, with the search for lower states, in our DFT code (182 atoms): 192 s on one H100.", "HSE06 saddle search and single point, in our DFT code (182 atoms): 98 s on one H100.", "r²SCAN relaxation and single point, in our DFT code (182 atoms): 708 s on 16 vCPUs (Intel Xeon).", "single points in HSE06, DD-PBE0, HISS, with the search for lower states, in our DFT code (182 atoms): 5,287 s on 32 vCPUs (AMD EPYC).", "HSE06 relaxation and single point, in our DFT code (182 atoms): 1,219 s on 32 vCPUs (AMD EPYC).", "the whole cell's rough r²SCAN force constants, by finite differences, in our DFT code, 2 runs (182 atoms): 393 to 399 s each on one H100."]}